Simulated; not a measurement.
{"series": "Wet etching of Hf(OH)₃–OHf(OH)₃ by H₃O⁺ (hydrolysis)", "what_changes": "the number of explicit waters", "about": "These values are gathered from the members' own records, and the series may have further members that aren't given here. A pair of members is compared in the methods that have both. The methods disagree on it if two put it in opposite orders, each by more than any stated margin, and it's otherwise too close to tell if one is within that margin. Signs are counted likewise. A percentage is null where the mean size is within the margin. Agreement between methods doesn't show that they're right.", "quantities": [{"quantity": "the free-energy barrier at 25 °C, in kJ/mol, as the largest rise from the separate reactants, their complex or an intermediate", "methods_and_checks": ["Each cluster is a free molecule, whose name gives the bond that breaks after a dash, or as atoms 1 and 2 of its SMILES, and one step's rate isn't a film's etch rate. The functionals' values are def2-TZVPD single points by PySCF 2.15.1, in SMD water unless another continuum is named, on B3LYP-D4's structures, which a learned potential proposed, and with B3LYP-D4's vibrations. Any CCSD(T) is Psi4 1.11's DLPNO, with MP2's correction to the basis limit and ωB97M-V's solvation. The separate reactants are the cluster alone, and the etchant with its waters, each at 1 mol/L but for water, which is pure. Every method's barrier is along the path whose top is the lowest found by ωB97M-V, though it may start from a minimum beside that path, and every method's highest free energy is on that same path, which needn't be the lowest by the other methods. These calculations missed their check against measurements. ωB97M-V's barriers are 13 kJ/mol (17%) off on average for molecules in water, and order 49 of 53 clearly different pairs rightly, but its differences are about as far off as the measured ones are large. Against films' etch rates it's 27 kJ/mol (30%) off for Si, Ge and their compounds, and 44 (54%) too low for metals' oxides. It orders only 24 of 35 clear pairs of films rightly, and wrongly makes nitride faster than silica in dilute HF, and Ge slower than Si in H₂O₂.", "A metal starts with at most four neighbours here, fewer than it has in many solids, and so may react far more easily than its film. Its levels include its uptake of water, which is taken to be fast, so they aren't like for like with a nonmetal's. It can take up only the case's own few waters, which it shares with any second metal, so it may still have too few.", {"for": ["no further water molecules", "1 further water molecule"], "about": "The continuum alone hydrates a small ion too weakly, so with few waters the separate reactants lie too high, by tens of kJ/mol where there are none, and the levels above them are too low. The barrier can still be much higher, with so little water to carry a proton or hydrate the group that leaves."}, "Water's own path also runs in such a bath, so a barrier above water's doesn't mean that this etchant slows the step."], "members": [{"member": "no further water molecules", "note": "Hydrolysis.", "ωB97M-V": 67.0, "PBE0-D3(BJ)": 59.7, "r²SCAN-D4": 62.9, "LC-ωPBE-D3(BJ)": 63.3, "ωB97M-V in C-PCM": 107.8}, {"member": "1 further water molecule", "note": "Hydrolysis.", "ωB97M-V": 60.8, "PBE0-D3(BJ)": 53.7, "r²SCAN-D4": 56.0, "LC-ωPBE-D3(BJ)": 57.1, "ωB97M-V in C-PCM": 81.5}, {"member": "2 further water molecules", "note": "Hydrolysis.", "ωB97M-V": 54.7, "PBE0-D3(BJ)": 49.1, "r²SCAN-D4": 52.9, "LC-ωPBE-D3(BJ)": 55.4, "ωB97M-V in C-PCM": 62.1}, {"member": "3 further water molecules", "note": "Hydrolysis.", "ωB97M-V": 69.6, "PBE0-D3(BJ)": 60.2, "r²SCAN-D4": 61.1, "LC-ωPBE-D3(BJ)": 67.6, "ωB97M-V in C-PCM": 81.9}, {"member": "4 further water molecules", "note": "Hydrolysis.", "ωB97M-V": 60.4, "PBE0-D3(BJ)": 52.7, "r²SCAN-D4": 53.1, "LC-ωPBE-D3(BJ)": 59.5, "ωB97M-V in C-PCM": 68.2}, {"member": "6 further water molecules", "note": "Hydrolysis.", "ωB97M-V": 62.3, "PBE0-D3(BJ)": 63.7, "r²SCAN-D4": 58.0, "LC-ωPBE-D3(BJ)": 63.9, "ωB97M-V in C-PCM": 80.7}], "agreement": {"margin": 4.0, "all methods": {"on_each_member's_sign": {"agree": 6, "disagree": 0}, "on_each_pair's_order": {"agree": 5, "disagree": 1, "too_close_to_tell": 9}}, "PBE0-D3(BJ) against ωB97M-V": {"on_each_member's_sign": {"agree": 6, "disagree": 0}, "on_each_pair's_order": {"agree": 8, "disagree": 0, "too_close_to_tell": 7}, "mean_difference": -5.95, "mean_absolute_difference_as_percent_of_the_mean_size": 10.3, "mean_absolute_difference_in_changes_between_members_as_percent_of_their_mean_size": 63.2}, "r²SCAN-D4 against ωB97M-V": {"on_each_member's_sign": {"agree": 6, "disagree": 0}, "on_each_pair's_order": {"agree": 8, "disagree": 0, "too_close_to_tell": 7}, "mean_difference": -5.13, "mean_absolute_difference_as_percent_of_the_mean_size": 8.2, "mean_absolute_difference_in_changes_between_members_as_percent_of_their_mean_size": 45.5}, "LC-ωPBE-D3(BJ) against ωB97M-V": {"on_each_member's_sign": {"agree": 6, "disagree": 0}, "on_each_pair's_order": {"agree": 7, "disagree": 0, "too_close_to_tell": 8}, "mean_difference": -1.33, "mean_absolute_difference_as_percent_of_the_mean_size": 3.4, "mean_absolute_difference_in_changes_between_members_as_percent_of_their_mean_size": 42.6}, "ωB97M-V in C-PCM against ωB97M-V": {"on_each_member's_sign": {"agree": 6, "disagree": 0}, "on_each_pair's_order": {"agree": 9, "disagree": 0, "too_close_to_tell": 6}, "mean_difference": 17.9, "mean_absolute_difference_as_percent_of_the_mean_size": 28.7, "mean_absolute_difference_in_changes_between_members_as_percent_of_their_mean_size": 221.1}}}, {"quantity": "the path's highest free energy above the separate reactants at 25 °C, in kJ/mol", "methods_and_checks": ["Each cluster is a free molecule, whose name gives the bond that breaks after a dash, or as atoms 1 and 2 of its SMILES, and one step's rate isn't a film's etch rate. The functionals' values are def2-TZVPD single points by PySCF 2.15.1, in SMD water unless another continuum is named, on B3LYP-D4's structures, which a learned potential proposed, and with B3LYP-D4's vibrations. Any CCSD(T) is Psi4 1.11's DLPNO, with MP2's correction to the basis limit and ωB97M-V's solvation. The separate reactants are the cluster alone, and the etchant with its waters, each at 1 mol/L but for water, which is pure. Every method's barrier is along the path whose top is the lowest found by ωB97M-V, though it may start from a minimum beside that path, and every method's highest free energy is on that same path, which needn't be the lowest by the other methods. These calculations missed their check against measurements. ωB97M-V's barriers are 13 kJ/mol (17%) off on average for molecules in water, and order 49 of 53 clearly different pairs rightly, but its differences are about as far off as the measured ones are large. Against films' etch rates it's 27 kJ/mol (30%) off for Si, Ge and their compounds, and 44 (54%) too low for metals' oxides. It orders only 24 of 35 clear pairs of films rightly, and wrongly makes nitride faster than silica in dilute HF, and Ge slower than Si in H₂O₂.", "A metal starts with at most four neighbours here, fewer than it has in many solids, and so may react far more easily than its film. Its levels include its uptake of water, which is taken to be fast, so they aren't like for like with a nonmetal's. It can take up only the case's own few waters, which it shares with any second metal, so it may still have too few.", {"for": ["no further water molecules", "1 further water molecule"], "about": "The continuum alone hydrates a small ion too weakly, so with few waters the separate reactants lie too high, by tens of kJ/mol where there are none, and the levels above them are too low. The barrier can still be much higher, with so little water to carry a proton or hydrate the group that leaves."}, "Water's own path also runs in such a bath, so a barrier above water's doesn't mean that this etchant slows the step."], "members": [{"member": "no further water molecules", "ωB97M-V": -25.6, "PBE0-D3(BJ)": -32.0, "r²SCAN-D4": -29.0, "LC-ωPBE-D3(BJ)": -30.8, "ωB97M-V in C-PCM": -6.5}, {"member": "1 further water molecule", "ωB97M-V": -27.4, "PBE0-D3(BJ)": -18.0, "r²SCAN-D4": -21.7, "LC-ωPBE-D3(BJ)": -25.0, "ωB97M-V in C-PCM": -26.5}, {"member": "2 further water molecules", "ωB97M-V": -59.3, "PBE0-D3(BJ)": -40.3, "r²SCAN-D4": -49.4, "LC-ωPBE-D3(BJ)": -54.3, "ωB97M-V in C-PCM": -86.5}, {"member": "3 further water molecules", "ωB97M-V": -69.9, "PBE0-D3(BJ)": -45.6, "r²SCAN-D4": -62.9, "LC-ωPBE-D3(BJ)": -65.8, "ωB97M-V in C-PCM": -104.2}, {"member": "4 further water molecules", "ωB97M-V": -93.3, "PBE0-D3(BJ)": -68.4, "r²SCAN-D4": -85.7, "LC-ωPBE-D3(BJ)": -89.7, "ωB97M-V in C-PCM": -128.4}, {"member": "6 further water molecules", "ωB97M-V": -94.7, "PBE0-D3(BJ)": -60.6, "r²SCAN-D4": -87.3, "LC-ωPBE-D3(BJ)": -86.5, "ωB97M-V in C-PCM": -125.1}], "agreement": {"margin": 4.0, "all methods": {"on_each_member's_sign": {"agree": 6, "disagree": 0}, "on_each_pair's_order": {"agree": 13, "disagree": 1, "too_close_to_tell": 1}}, "PBE0-D3(BJ) against ωB97M-V": {"on_each_member's_sign": {"agree": 6, "disagree": 0}, "on_each_pair's_order": {"agree": 13, "disagree": 0, "too_close_to_tell": 2}, "mean_difference": 17.6, "mean_absolute_difference_as_percent_of_the_mean_size": 31.9, "mean_absolute_difference_in_changes_between_members_as_percent_of_their_mean_size": 45.9}, "r²SCAN-D4 against ωB97M-V": {"on_each_member's_sign": {"agree": 6, "disagree": 0}, "on_each_pair's_order": {"agree": 13, "disagree": 0, "too_close_to_tell": 2}, "mean_difference": 5.7, "mean_absolute_difference_as_percent_of_the_mean_size": 11.1, "mean_absolute_difference_in_changes_between_members_as_percent_of_their_mean_size": 13.1}, "LC-ωPBE-D3(BJ) against ωB97M-V": {"on_each_member's_sign": {"agree": 6, "disagree": 0}, "on_each_pair's_order": {"agree": 13, "disagree": 0, "too_close_to_tell": 2}, "mean_difference": 3.02, "mean_absolute_difference_as_percent_of_the_mean_size": 7.7, "mean_absolute_difference_in_changes_between_members_as_percent_of_their_mean_size": 13.6}, "ωB97M-V in C-PCM against ωB97M-V": {"on_each_member's_sign": {"agree": 6, "disagree": 0}, "on_each_pair's_order": {"agree": 13, "disagree": 0, "too_close_to_tell": 2}, "mean_difference": -17.8, "mean_absolute_difference_as_percent_of_the_mean_size": 39.7, "mean_absolute_difference_in_changes_between_members_as_percent_of_their_mean_size": 68.6}}}]}